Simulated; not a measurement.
{"film": "amorphous In–Zn oxide (In:Zn = 5:1)", "defect": "one Cl in place of an O", "series": "Cl atoms in place of O in amorphous In–Zn oxide (In:Zn = 5:1), from site to site", "method": "Plane-wave PAW DFT in our DFT code, at the one k-point (¼, ¼, ¼) and at the film's own fixed lattice. r²SCAN found the structures, with the middle of a smooth cutoff at 330 eV in the searches and then at 540 eV. HSE06, DD-PBE0 and HISS are single points at those structures, at 510 eV. DD-PBE0 has 1/ε∞ = 0.244 of exact exchange, by the film's calculated ε∞, and HISS is a double range-separated hybrid. An even number of electrons was relaxed without spin, and then tested for a lower magnetic state in r²SCAN, but not in the hybrids. \"HSE06, relaxed\" is no single point, but has each structure converged again in HSE06. At each charge DFT relaxed starting structures about the site. Where a first round of those gave a form of the wanted sort, with an even number of electrons, a learned potential proposed more. The lowest form of that sort was taken, which needn't be the lowest in the cell. Where hops were searched, it then settled, step by step, into any lower minimum that it reaches with its charge kept, either over less than 0.2 eV or, if that minimum is no hop away, by a way no higher than its lowest hop. The film wasn't annealed about it. At +1 it's the ion Cl⁻ at the chosen O's site, or within 2.5 Å of it. At −1, r²SCAN searched for a form that traps two further electrons on metals, of which one lies within 4.2 Å of that site or of the ion. Where there is none, or the level (+1/−1) lies over the conduction edge, it's a shallow donor as far as this search shows, and any such trap is at most metastable. Its starts had the ion at or beside its site, so that form and level are for an ion that has had no time to diffuse away. Parting into a neutral vacancy and a distant ion is often lower, and is estimated apart, where both were calculated. That adds the vacancy's formation energy to that of the added ion that is its cell's lowest in r²SCAN, with no interaction or barrier. Charge 0 wasn't searched, since all three traps of one electron that we tested gave it to the band in a larger cell. A hop moves the defect by over 1.5 Å, or changes which anions are bonded to each other. It keeps its charge all the way, and in r²SCAN has a barrier back of at least 0.15 eV. Ways on which the charge leaves for a band weren't aimed at, and don't count. A move of under 2.5 Å counts only if the ion both loses a metal and gains one. Changing places with an O was hardly searched. A hop may only cross the void that it's in, and leaving that can take several times as much, so the lowest doesn't show how mobile it is. Its hops were aimed at places between the film's atoms. Most leave its own site vacant, though an O may move in. Those by way of a second vacancy, which may be far lower, weren't searched. A hop's barrier is r²SCAN's highest saddle over the start, with no zero-point energy or correction for images. Where it has several, those within 0.1 eV of that one were tested too, and some lower ones, as where its prefactor is large. Its rate adds the waiting time over any of them that lengthens the wait by a quarter or more in some method. An untested one may still be the slowest. A rate is along that one way, and counts no time in any minimum but the start. A hop's end may fall further. A single hop may be undone, so these aren't the activation energies of diffusion. Climbing-image nudged elastic bands (NEBs) ran towards the likeliest neighbouring minima. A saddle was sought at each hump, and any that converged was relaxed down both sides, until saddles, or NEBs with no hump, joined the two ends, or a few rounds had run. The lowest hops found are given, with each sort of end in turn. Rates are from harmonic transition-state theory with quantum modes and no thermal expansion, times Skodje and Truhlar's tunnelling factor for a parabolic barrier. A prefactor is one saddle's rate divided by exp(−barrier/kT), so it includes the zero-point energy, which the barrier leaves out. Every method's rate has r²SCAN's prefactor, in which any other mode within 15 cm⁻¹ of zero counts as 15. The modes are the whole cell's, at the lower cutoff. Structures and charges are r²SCAN's. A way that was still unjoined after a few rounds of NEBs was dropped, unless those put it under every joined hop, in which case more were run. In, Ga and Zn count as bonded to O, F or N within 2.65, 2.35 and 2.5 Å, and to Cl within 0.35 more. Two anions are bonded within 2.1 Å, or 2.3 with Cl. A metal's count of O leaves out an added O₂. Its bond to O is broken or made if it passes that length by 0.15 Å on both sides.", "film's_making": "The film is modelled by 7 cubic, periodic and stoichiometric cells of 174 atoms, with no surface and no hydrogen of their own. A learned potential cooled each from a melt, at 30 K/ps from 1,900 to 700 K, at no pressure. Most compositions were cooled more slowly, but those like this one then tend to crystallise. 1 more of this film's cells was dropped for beginning to crystallise. r²SCAN relaxed the cells to zero pressure, though a cube keeps a shear stress of about 1 GPa, and aged them: it put a vacancy (neutral, and +2) or a proton at each O, or a hydride beside each metal atom, relaxed, undid that and relaxed again, and kept any form that was over 0.04 eV lower with no O–O or metal–metal bond. A wider search can still find lower ones. A sputtered or ALD film isn't made so, and its structure may differ.", "known_errors": "At 14 sites of seven such defects in two compositions, r²SCAN's search was repeated with about twice the starts and paths. Two, of F and Cl in an O's place, found lower starts and hadn't ended. Of the others' 14 lowest barriers, eight stayed within 0.05 eV, and six fell, by 3 to 23%, so a lower hop is often missed. Converged again in cells four times as large, in r²SCAN at the lower cutoff, 13 barriers moved by 0.06 eV (root mean square; 4% of their mean), and one of them by about 20%. Another, which moves 26 atoms, didn't converge there. At the same structures, 94 r²SCAN barriers, none of them O₂'s, differed in VASP by 0.05 eV (root mean square; 4% of their mean), and the oxide ion's by 9%. Against the RPA at the same structures, 131 barriers of F, Cl, N₂ and the oxide ion differed by 8% in r²SCAN, 4% in HSE06, 5% in DD-PBE0 and 14% in HISS (root mean squares, over their mean of 1.3 eV). These defects' prefactors weren't tested, and nor was the harmonic approximation.", "lab_check": "We know of no measured barrier or rate that is surely this defect's, so these values are unchecked.", "cell": {"atoms": "In60 Zn12 O102", "side_Å": 13.24, "film's_density_g/cm³": 6.63}, "site": "cell 6, site 100 (In2Zn), an O that was chosen at random, apart from its cell's others", "charges": [{"charge": "+1", "start": {"it_is": "a chloride ion", "its_anions": [{"atom": "Cl", "its_metals_(and_how_many_O_each_has)": "Zn at 2.25 Å (3 O), In at 2.53 Å (5 O), In at 2.72 Å (5 O), Zn at 2.73 Å (4 O)", "Bader_charge_e": -0.64}]}, "search": "18 relaxations at neighbouring places, 17 NEBs and 12 saddles, some of which may be the same", "hops": [{"hop": "Cl moves to another place", "its_move_Å": 2.5, "its_metals": {"kept": "In", "lost": "InZn2", "gained": "In3"}, "from_its_site_at_the_start_and_the_end_Å": [0.4, 2.7], "an_O_ends_within_1_Å_of_where_it_was": false, "saddles_on_the_way": 2, "film's_change": {"furthest_move": "O by 2.57 Å", "move_over_0.5_Å": "8 O, 1 Cl and 4 In", "bonds_broken": "8 In–O", "bonds_made": "7 In–O and 1 Zn–O"}, "saddle": {"its_unstable_mode_moves_most": "Cl", "its_anions": [{"atom": "Cl", "its_metals_(and_how_many_O_each_has)": "In at 2.52 Å (4 O), Zn at 2.72 Å (4 O), In at 2.82 Å (5 O)", "Bader_charge_e": -0.66}], "atoms_within_3.5_Å_of_the_moving_Cl_xyz": "Cl 0.00 0.00 0.00; In 0.86 1.78 -1.56; Zn -0.95 -1.04 -2.33; O -0.38 2.23 1.68; In 0.89 -2.64 0.48; O 0.92 -1.77 -2.00; O -1.12 -2.46 0.85; Zn -2.03 1.31 1.67; In 0.84 1.06 2.79; O -0.87 2.82 -1.33; O 2.64 0.91 -1.97", "imaginary_wavenumber_cm⁻¹": 88}, "end": {"it_is": "a chloride ion", "its_anions": [{"atom": "Cl", "its_metals_(and_how_many_O_each_has)": "In at 2.54 Å (4 O), In at 2.66 Å (4 O), In at 2.67 Å (5 O), In at 2.97 Å (5 O)", "Bader_charge_e": -0.65}]}, "end_over_the_start_eV": {"r²SCAN": 1.8, "HSE06": 1.74, "DD-PBE0": 1.75, "HISS": 1.69}, "barrier_eV": {"r²SCAN": 2.25, "HSE06": 2.17, "DD-PBE0": 2.18, "HISS": 2.15, "HSE06, relaxed": 2.16}, "barrier's_range_across_methods": {"eV": 0.1, "percent_of_their_mean": 5}, "zero-point_change_eV": 0.04, "other_saddles_that_slow_it": [{"over_r²SCAN's_highest_eV": {"r²SCAN": -0.2, "HSE06": -0.27, "DD-PBE0": -0.27, "HISS": -0.3}, "imaginary_wavenumber_cm⁻¹": 145, "zero-point_change_eV": 0.05, "prefactor_THz": {"100 °C": 0.69, "250 °C": 0.95, "400 °C": 1.1}}], "rates": {"100 °C": {"prefactor_THz": 7.6, "log10_of_the_rate_per_second": {"r²SCAN": -17.5, "HSE06": -16.4, "DD-PBE0": -16.6, "HISS": -16.1, "HSE06, relaxed": -16.3}, "range_in_decades": 1.4}, "250 °C": {"prefactor_THz": 10.0, "log10_of_the_rate_per_second": {"r²SCAN": -8.7, "HSE06": -7.9, "DD-PBE0": -8.0, "HISS": -7.7, "HSE06, relaxed": -7.8}, "range_in_decades": 1.0}, "400 °C": {"prefactor_THz": 12.0, "log10_of_the_rate_per_second": {"r²SCAN": -3.9, "HSE06": -3.2, "DD-PBE0": -3.3, "HISS": -3.0, "HSE06, relaxed": -3.2}, "range_in_decades": 0.9}}, "notes": ["At the end, relaxing in HSE06 led to another structure, with a move of 0.7 Å, so that has no value.", "Its rates count the other saddle given too, while the barrier and the prefactor beside them are those of r²SCAN's highest alone. A height over it is from single points at both saddles, as the search left them, with spin tested only at a narrow gap. Relaxed HSE06 takes HSE06's.", "Much of the cell rearranges on the way, so its barrier and prefactor may depend strongly on the cell's size."]}], "barriers_of_the_other_hops_that_were_found,_in_r²SCAN_at_the_lower_cutoff_eV": [2.83], "notes": ["r²SCAN's search also met a minimum 0.50 eV under the start, with the defect 2.7 Å away and 6 of the atoms moved by over 0.5 Å."]}], "note_on_the_runs": "A run of rough relaxations has up to four, with the time of all and the steps of the longest.", "run_times": ["rough r²SCAN relaxations of a search, in our DFT code, 5 runs (174 atoms): 397 to 1,269 s each on 4 vCPUs (AMD EPYC, AMD EPYC 9755, Intel Xeon).", "rough r²SCAN bands, with their saddles and descents, in our DFT code, 17 runs (174 atoms): 441 to 10,322 s each on 4 vCPUs (AMD EPYC, AMD EPYC 9755, Intel Xeon).", "r²SCAN saddle search and single point, in our DFT code (174 atoms): 680 s on 8 vCPUs (Intel Xeon).", "single points in HSE06, DD-PBE0, HISS, with the search for lower states, in our DFT code, 2 runs (174 atoms): 40 to 43 s each on one H100.", "HSE06 saddle search and single point, in our DFT code (174 atoms): 34 s on one H100.", "r²SCAN relaxation and single point, in our DFT code (174 atoms): 174 s on 8 vCPUs (AMD EPYC).", "HSE06 relaxation and single point, in our DFT code (174 atoms): 28 s on one H100.", "the whole cell's rough r²SCAN force constants, by finite differences, in our DFT code, 3 runs (174 atoms): 219 to 250 s each on one H100.", "single points in r²SCAN, HSE06, DD-PBE0, HISS, with the search for lower states, in our DFT code, 2 runs (174 atoms): 41 to 66 s each on one H100."]}